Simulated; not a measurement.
{"material": "amorphous Si₅₉Ta₄₁ oxynitride with 20% N", "family": "silicate, aluminate and oxynitride glasses", "design": {"Al": 0, "Mg": 0, "Sr": 0, "La": 0, "Y": 0, "Sc": 0, "Ta": 41, "Ti": 0, "nitrogen": 20}, "nominal_atomic_percent": {"Si": 19.64, "Ta": 13.65, "O": 53.37, "N": 13.34}, "method": "One small cell of this glass, which a learned potential quenched from the melt. r²SCAN in the DFT code relaxed the atoms without spin, in a cell whose volume the potential had set, and HSE06 was run on the result. A gap lies between a cell's highest filled and lowest empty levels at Γ, so tail and defect states count. The formation energy is from the elements' crystals and O₂ and N₂ molecules, with no correction. The quench is many orders of magnitude faster than any real melt's, and the glass has no hydrogen or pores, so a deposited film may be denser or lighter. This composition may crystallise, unmix or lose nitrogen when it is really melted.", "check_against_measurements": "None of these values has been checked against measurements.", "atoms_in_the_cell": {"N": 11, "O": 43, "Si": 16, "Ta": 11}, "shows_crystalline_order": false, "formation_energy_ev_per_atom": -2.454, "r2scan_gap_ev": 2.365, "hse06_gap_ev": 3.26, "relaxation": {"converged": true, "steps": 9, "energy_change_ev": -0.396, "largest_force_left_ev_per_angstrom": 0.051}, "structure_from_the_learned_potential": {"cubic_cell_side_angstrom": 10.651, "positions_angstrom": {"N": [[4.257, 8.928, 0.493], [2.568, 7.0, 1.874], [3.797, 5.405, 10.321], [9.027, 10.084, 5.011], [5.022, 8.801, 8.241], [1.346, 9.234, 0.641], [0.656, 4.413, 4.535], [5.35, 3.128, 3.487], [9.1, 6.018, 5.715], [6.172, 7.379, 6.373], [8.154, 6.667, 8.224]], "O": [[0.752, 10.021, 5.558], [4.276, 1.597, 1.464], [2.953, 1.9, 3.746], [8.476, 0.94, 2.922], [10.377, 5.479, 8.276], [7.068, 5.754, 3.691], [4.348, 2.224, 6.053], [0.215, 9.424, 8.749], [7.383, 7.351, 1.582], [4.0, 6.4, 7.668], [0.375, 3.084, 9.151], [9.952, 3.165, 6.502], [3.129, 10.65, 5.447], [3.097, 3.888, 2.099], [1.119, 7.514, 4.479], [9.744, 0.825, 7.565], [7.08, 8.952, 10.031], [2.158, 4.882, 8.396], [6.815, 0.99, 4.988], [2.753, 9.905, 9.032], [6.802, 0.904, 0.883], [8.148, 3.917, 8.401], [0.417, 10.07, 3.037], [3.569, 8.089, 5.761], [8.64, 1.806, 9.899], [8.452, 5.444, 10.636], [3.023, 9.298, 2.981], [1.769, 2.321, 6.062], [9.208, 9.434, 1.214], [10.41, 7.793, 6.945], [8.432, 3.495, 1.768], [5.452, 3.025, 10.313], [4.972, 0.498, 9.71], [6.021, 4.998, 1.268], [6.178, 5.351, 9.305], [0.887, 5.074, 0.077], [10.423, 1.009, 1.067], [6.653, 4.181, 6.03], [9.55, 5.97, 2.691], [10.613, 1.711, 4.368], [6.887, 9.635, 3.12], [8.123, 9.431, 7.468], [2.08, 7.4, 9.296]], "Si": [[4.599, 7.725, 6.964], [5.368, 1.5, 0.259], [7.795, 5.296, 9.171], [0.433, 2.956, 5.342], [9.579, 6.476, 7.303], [0.088, 10.087, 1.418], [0.775, 4.648, 9.152], [2.887, 8.634, 1.435], [3.062, 6.123, 8.925], [3.01, 1.593, 5.347], [10.433, 0.11, 4.375], [7.75, 0.015, 4.067], [3.961, 2.625, 2.697], [1.535, 8.971, 9.57], [5.324, 4.651, 10.499], [4.272, 9.648, 9.62]], "Ta": [[9.469, 2.53, 8.278], [7.159, 5.931, 5.51], [6.962, 8.267, 8.233], [7.836, 5.418, 1.83], [5.92, 2.653, 5.139], [8.627, 1.755, 1.169], [2.354, 9.038, 4.69], [2.467, 5.356, 1.126], [7.347, 9.124, 1.265], [10.546, 6.041, 4.284], [9.954, 9.676, 6.985]]}}, "structure_relaxed_by_dft": {"cubic_cell_side_angstrom": 10.651, "positions_angstrom": {"N": [[4.285, 8.96, 0.498], [2.544, 6.979, 1.768], [3.775, 5.428, 10.311], [9.011, 10.038, 5.019], [5.042, 8.83, 8.24], [1.355, 9.272, 0.64], [0.648, 4.4, 4.508], [5.472, 2.957, 3.567], [9.134, 5.989, 5.666], [6.154, 7.366, 6.371], [8.089, 6.588, 8.137]], "O": [[0.724, 10.01, 5.594], [4.33, 1.55, 1.516], [2.945, 2.036, 3.748], [8.411, 1.006, 3.025], [10.343, 5.443, 8.264], [7.069, 5.781, 3.678], [4.323, 2.21, 6.066], [0.266, 9.5, 8.713], [7.477, 7.361, 1.577], [3.98, 6.455, 7.657], [0.41, 3.068, 9.065], [9.917, 3.148, 6.486], [3.062, 0.046, 5.338], [3.37, 3.963, 2.115], [1.146, 7.499, 4.471], [9.618, 0.82, 7.587], [7.081, 8.858, 10.02], [2.15, 4.934, 8.339], [6.788, 0.881, 5.13], [2.783, 9.935, 9.046], [6.84, 0.873, 0.881], [8.072, 3.855, 8.367], [0.404, 10.02, 3.059], [3.557, 8.151, 5.768], [8.726, 1.908, 9.987], [8.415, 5.386, 10.596], [3.025, 9.227, 2.979], [1.739, 2.353, 6.069], [9.133, 9.615, 1.201], [10.335, 7.806, 6.978], [8.416, 3.488, 1.8], [5.462, 3.029, 10.377], [4.998, 0.52, 9.722], [6.05, 5.03, 1.25], [6.134, 5.339, 9.293], [0.91, 5.046, 0.034], [10.465, 1.064, 1.178], [6.63, 4.229, 6.006], [9.591, 5.917, 2.628], [10.623, 1.67, 4.378], [6.907, 9.615, 3.118], [8.08, 9.426, 7.423], [2.063, 7.439, 9.297]], "Si": [[4.605, 7.772, 6.955], [5.394, 1.491, 0.287], [7.737, 5.24, 9.128], [0.396, 2.943, 5.335], [9.559, 6.444, 7.28], [0.099, 10.12, 1.434], [0.795, 4.641, 9.124], [2.914, 8.61, 1.418], [3.043, 6.168, 8.911], [2.977, 1.646, 5.324], [10.402, 0.077, 4.383], [7.707, 10.648, 4.115], [4.054, 2.617, 2.72], [1.553, 9.022, 9.567], [5.296, 4.656, 10.506], [4.303, 9.674, 9.617]], "Ta": [[9.454, 2.538, 8.291], [7.171, 5.941, 5.493], [6.962, 8.248, 8.224], [7.859, 5.395, 1.799], [5.947, 2.581, 5.249], [8.638, 1.732, 1.234], [2.338, 9.031, 4.679], [2.479, 5.306, 1.132], [7.301, 9.115, 1.272], [10.552, 6.033, 4.242], [9.933, 9.692, 6.998]]}}, "run_times": ["a learned potential's quench at 7 K/ps in LAMMPS, 4 melts to a run, 4 runs (399 to 400 atoms): 3,882 to 4,026 s each on 4 vCPUs (AMD EPYC).", "a learned potential's quench of 6 small cells in LAMMPS (81 atoms): 193 s on 4 vCPUs (AMD EPYC).", "r²SCAN relaxation, 6 runs (81 atoms): 51 to 97 s each on 16 vCPUs (Intel Xeon).", "r²SCAN single point, 6 runs (81 atoms): 6 to 15 s each on 16 vCPUs (AMD EPYC, Intel Xeon).", "HSE06 single point, 6 runs (81 atoms): 17 to 37 s each on 16 vCPUs (Intel Xeon)."]}